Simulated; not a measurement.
{"material": "Cmcm YGe(111) on I4/mmm Na₂HgO₂(001)", "family": "metals on semiconductors and insulators", "design": {"substrate": "Na2HgO2", "film": "YGe", "fit": 1}, "method": "One abrupt interface between two stoichiometric slabs in vacuum, at 0 K, with the film strained to the substrate. Indices are on the axes of each space group's standard setting. Each crystal was relaxed beforehand in r²SCAN+rVV10 in VASP. The learned potential PET-MAD ranked its faces and endings, and with D3 chose the arrangement, and but for magnetic metals and some other magnets set the film's thinning and inner displacements and each slab's far face, which DFT holds as they are. r²SCAN+rVV10 in our DFT code (PAW, 480 eV, dipole correction) relaxed up to 6 Å on each side of the interface, and the same atoms of each slab alone, for up to three pairs of endings. The values are those of the pair with the highest work of separation less the cost of its two cuts, which is the potential's less what the bare slabs gain in DFT. Band edges are those of the unstrained bulk crystals in HSE06, plus any spin–orbit shift from r²SCAN in VASP, lined up by the atoms' potentials in each slab's middle, and followed to the interface along any field there.", "check_against_measurements": {"summary": "The barriers were compared with published measurements on 249 pairs, whatever face was measured and with a pair's two barriers related by its measured gap, and were 0.45 eV off for electrons and 0.53 for holes (root mean square), with the largest misses on wide gaps. Their differences between two substrates under one metal beat predicting none, though for electrons only narrowly without the gaps of over 5 eV, but those between two metals on one substrate didn't: they were 0.44 eV off against 0.38, though 70% of those measured at 0.2 eV or more had the right sign. The works were compared with those of 62 pairs, mostly from liquid drops on ceramics or glass and then raised by 28% (the median by which the solid metals' calculated surface energies exceed their liquids' measured surface tensions), and were 0.76 J/m² too high on average, most of all on nitrides, SiC and diamond, and their differences were worse than predicting none (1.04 against 0.54 J/m²). The dipole is unchecked. Where two metals' barriers were calculated to differ by 0.65 eV or more, the measured difference was typically a third of that, so a ranking of metals is the calculation's, and may not hold in real contacts. The 25 electron barriers that were calculated at 0.6 eV or less, with 1.5 eV or more for holes, were 0.5 eV too low on average. About a fifth of the library was added after this comparison: most of its magnets, ordered alloys and semimetals, every crystal of over 24 atoms, and those with Pr, Nd or a noble gas. Eleven electron barriers with those metals, seven of them Cr's, were then 0.77 eV off, or 0.43 without Cr on BN, which was 2.2 eV too low. Three more were stopped unfinished.", "properties": {"electron barrier": {"bar": "missed, with an error in a change of substrate of 0.63 eV, against a bar of 0.40 and 1.31 for predicting no change", "least_change_taken_as_resolved": "0.65 eV"}, "hole barrier": {"bar": "missed, with an error in a change of substrate of 0.80 eV, against a bar of 0.40 and 1.71 for predicting no change", "least_change_taken_as_resolved": "0.8 eV"}}, "failed": {"a barrier's change between two metals on one substrate": "an error of 0.44 eV, against a bar of 0.40 and 0.38 for predicting no change", "work of separation": "an error in a change of 1.04 J/m², against a bar of 0.45 and 0.54 for predicting no change"}}, "known_limit": "Against measurements of liquid metals on crystals with a gap, this method's works of separation did worse than predicting no change. They are those of ideal, clean faces, and can be many times the measured ones, above all on diamond, SiC and nitrides. Our DFT code often warns that a k-mesh, which is shifted off Γ, lacks the crystal's symmetry. For 107 bulk crystals with that warning, the HSE06 gaps were within 0.1 eV of VASP's. Its effect on the slabs is untested.", "warnings": ["Nothing tests how far the two crystals would react in time, or whether this interface could be grown. Other faces, endings or oxygen contents can give very different values."], "caution": "Some of these results are doubtful; see the notes after them.", "substrate": {"formula": "Na2HgO2", "space_group": "I4/mmm", "lattice_lengths_A": [3.349, 3.349, 13.312], "face": "(001)", "cells_in_the_ending": 1, "outer_planes_before_relaxing": "Na, O at 0.4 Å, Hg at 2.4 Å", "on_the_relaxed_bare_face": "each element's outermost atom lies at a depth of 0.0 Å for Na, 0.3 Å for O and 2.3 Å for Hg", "hse06_gap_eV": 2.79, "r2scan_rvv10_gap_without_spin_orbit_coupling_eV": 1.97, "spin_orbit_coupling_included": true, "bare_ionisation_energy_eV": 4.48, "bare_electron_affinity_eV": 1.69}, "film": {"formula": "YGe", "space_group": "Cmcm", "lattice_lengths_A": [4.276, 10.685, 3.942], "face": "(111)", "cells_in_the_ending": 1, "outer_planes_before_relaxing": "YGe, YGe at 0.8 Å, YGe at 2.9 Å", "on_the_relaxed_bare_face": "each element's outermost atom lies at a depth of 0.0 Å for Ge and 0.3 Å for Y", "note": "The lattice lengths are the unstrained crystal's, and the bare levels the strained film's.", "bare_work_function_eV": 3.73}, "fit": "3 cells of YGe(111) on 8 of Na₂HgO₂(001), with [11-2] along [010], in 89.7 Å² and 180 atoms; the film is strained by −3.0% and −4.3% in the plane and +1.0% along its normal", "values": {"electron_barrier_eV": 0.07, "hole_barrier_eV": 2.72, "work_of_separation_J_per_m2": 0.73, "shortest_distance_across_A": 2.21, "interface_dipole_eV": 1.98}, "standard_errors": {"electron_barrier_eV": 0.2, "hole_barrier_eV": 0.2, "interface_dipole_eV": 0.2}, "definitions": {"electron_barrier_eV": "The substrate's conduction edge less the Fermi level.", "hole_barrier_eV": "The Fermi level less the substrate's valence edge.", "work_of_separation_J_per_m2": "The energy to part the interface into two relaxed slabs, with the film still strained.", "shortest_distance_across_A": "The shortest distance between an atom of the substrate and one of the film.", "interface_dipole_eV": "How far joining raises the film's levels against the substrate's, from where a common vacuum level puts them.", "standard_errors": "Rough allowances for tied endings, a field in a slab, charge in r²SCAN's bands or a semimetal's gap on the k-mesh. They aren't statistical, and leave out the method's own error."}, "search": ["the learned potential PET-MAD, with D3's dispersion, relaxed 32 placings, and has a work of separation of 1.09 J/m² for this one", "Na₂HgO₂ ends, before relaxing and in one cell of its face, in Na, O at 0.4 Å, Hg at 2.4 Å", "YGe ends, before relaxing and in one cell of its face, in YGe, YGe at 0.8 Å, YGe at 2.9 Å"], "other_endings": [], "bonding": "shortest distance across 2.21 Å (Y–O, the film's atom first); contacts within 1.17 times their covalent radii and 0.7 Å of both atoms' shortest: Y–O 4.5 per nm² at 2.21–2.37 Å, Ge–Na 6.7 per nm² at 2.78–3.27 Å, Y–Na 3.3 per nm² at 2.84–3.74 Å", "structure": {"cell_A": [[-6.698, 0.0, 0.0], [-3.349, -13.396, 0.0], [0.0, 0.0, 46.08]], "symbols": "Na O Hg O Na Na O Hg O Na Na O Hg O Na Na O Hg O Na Na O Hg O Na Na O Hg O Na Na O Hg O Na Na O Hg O Na Na O Hg O Na Na O Hg O Na Na O Hg O Na Na O Hg O Na Na O Hg O Na Na O Hg O Na Na O Hg O Na Na O Hg O Na Na O Hg O Na Na O Hg O Na Na O Hg O Na Na O Hg O Na Na O Hg O Na Na O Hg O Na Na O Hg O Na Na O Hg O Na Ge Y Y Ge Ge Y Y Ge Ge Y Y Ge Ge Y Y Ge Ge Y Y Ge Ge Y Y Ge Ge Y Y Ge Ge Y Y Ge Ge Y Y Ge Ge Y Y Ge Ge Y Y Ge Ge Y Y Ge Ge Y Y Ge Ge Y Y Ge Ge Y Y Ge", "substrate_atoms": 120, "positions_from_the_learned_potential_A": [[-5.02, -8.37, 6.71], [-3.34, -6.7, 7.03], [-6.69, -10.04, 9.02], [-6.7, -10.05, 11.0], [-5.02, -8.37, 11.37], [-6.7, -10.05, 13.29], [-5.02, -8.37, 13.66], [-5.02, -8.37, 15.66], [-5.02, -8.37, 17.65], [-6.7, -10.05, 18.02], [-5.02, -8.37, 20.01], [-3.35, -6.68, 20.7], [-6.69, -10.14, 22.66], [-6.68, -10.23, 24.75], [-5.13, -8.28, 24.79], [-5.02, -5.02, 6.71], [-3.34, -3.35, 7.03], [-6.69, -6.7, 9.02], [-6.7, -6.7, 11.0], [-5.02, -5.02, 11.37], [-6.7, -6.7, 13.29], [-5.02, -5.02, 13.66], [-5.02, -5.02, 15.66], [-5.02, -5.02, 17.65], [-6.7, -6.7, 18.02], [-5.04, -5.04, 19.93], [-3.35, -3.37, 20.12], [-6.7, -6.65, 22.21], [-6.73, -6.62, 24.2], [-5.15, -4.89, 24.56], [-5.02, -1.67, 6.71], [-3.34, -0.0, 7.03], [-6.69, -3.35, 9.02], [-6.7, -3.35, 11.0], [-5.02, -1.67, 11.37], [-6.7, -3.35, 13.29], [-5.02, -1.67, 13.66], [-5.02, -1.67, 15.66], [-5.02, -1.67, 17.65], [-6.7, -3.35, 18.02], [-5.0, -1.68, 19.9], [-6.7, -13.36, 20.21], [-6.73, -3.23, 22.44], [-6.75, -3.1, 24.53], [-4.69, -1.81, 24.25], [-8.37, -8.37, 6.71], [-6.69, -6.7, 7.03], [-3.34, -10.04, 9.02], [-3.35, -10.05, 11.0], [-8.37, -8.37, 11.37], [-3.35, -10.05, 13.29], [-8.37, -8.37, 13.66], [-8.37, -8.37, 15.66], [-8.37, -8.37, 17.65], [-3.35, -10.05, 18.02], [-8.37, -8.37, 20.02], [-6.7, -6.71, 20.24], [-3.35, -10.04, 22.29], [-3.36, -10.07, 24.3], [-8.4, -8.38, 24.59], [-1.67, -5.02, 6.71], [-6.69, -3.35, 7.03], [-3.34, -6.7, 9.02], [-3.35, -6.7, 11.0], [-1.67, -5.02, 11.37], [-3.35, -6.7, 13.29], [-1.67, -5.02, 13.66], [-1.67, -5.02, 15.66], [-1.67, -5.02, 17.65], [-3.35, -6.7, 18.02], [-1.66, -5.05, 19.92], [-6.7, -3.36, 20.47], [-3.38, -6.64, 22.69], [-3.4, -6.57, 24.78], [-1.56, -4.88, 24.64], [-1.67, -1.67, 6.71], [-6.69, -0.0, 7.03], [-3.34, -3.35, 9.02], [-3.35, -3.35, 11.0], [-1.67, -1.67, 11.37], [-3.35, -3.35, 13.29], [-1.67, -1.67, 13.66], [-1.67, -1.67, 15.66], [-1.67, -1.67, 17.65], [-3.35, -3.35, 18.02], [-1.69, -1.67, 19.9], [-6.69, -0.0, 20.43], [-3.32, -3.47, 22.06], [-3.32, -3.55, 24.04], [-2.01, -1.75, 24.31], [-5.02, -11.72, 6.71], [-3.34, -10.05, 7.03], [-6.69, -13.39, 9.02], [-3.35, -0.0, 11.0], [-5.02, -11.72, 11.37], [-6.7, -13.4, 13.29], [-5.02, -11.72, 13.66], [-5.02, -11.72, 15.66], [-5.02, -11.72, 17.65], [-6.7, -13.4, 18.02], [-5.01, -11.7, 19.96], [-3.35, -10.03, 20.31], [-6.71, -13.35, 22.17], [-6.72, -13.37, 24.18], [-4.9, -11.9, 24.51], [-8.37, -11.72, 6.71], [-6.69, -10.05, 7.03], [-10.04, -13.39, 9.02], [-0.0, -0.0, 11.0], [-8.37, -11.72, 11.37], [-10.05, -13.4, 13.29], [-8.37, -11.72, 13.66], [-8.37, -11.72, 15.66], [-8.37, -11.72, 17.65], [-10.05, -13.4, 18.02], [-8.39, -11.7, 19.95], [-6.7, -10.05, 20.68], [-6.65, -0.18, 22.39], [-6.64, -0.33, 24.45], [-8.54, -11.92, 24.7], [-3.68, -5.71, 39.37], [-4.89, -3.06, 39.13], [-1.54, -3.87, 38.49], [-6.02, -5.71, 38.48], [-5.77, -3.92, 36.48], [-3.64, -5.81, 36.34], [-6.93, -6.68, 35.7], [-1.46, -4.11, 35.54], [-4.52, -6.75, 33.67], [-5.74, -4.17, 33.52], [-2.33, -5.06, 32.87], [-6.91, -6.95, 32.72], [-6.64, -5.1, 30.84], [-4.5, -6.99, 30.69], [-4.43, -3.41, 30.05], [-2.32, -5.27, 29.87], [-5.43, -7.94, 27.93], [-6.62, -5.31, 27.95], [-6.65, -1.61, 26.3], [-4.51, -3.45, 27.09], [-0.33, -1.24, 39.37], [-4.89, -11.99, 39.13], [-8.23, -12.8, 38.49], [-2.68, -1.24, 38.48], [-5.77, -12.85, 36.48], [-6.99, -1.34, 36.34], [-3.58, -2.22, 35.7], [-8.15, -13.04, 35.54], [-1.17, -2.28, 33.67], [-5.74, -13.1, 33.52], [-5.68, -0.59, 32.87], [-3.56, -2.48, 32.72], [-3.29, -0.65, 30.82], [-1.15, -2.54, 30.64], [-4.45, -12.34, 30.1], [-5.65, -0.8, 29.85], [-2.08, -3.46, 27.7], [-3.29, -0.87, 27.87], [-6.62, -10.51, 26.9], [-4.54, -12.44, 27.24], [-7.02, -10.18, 39.37], [-8.24, -7.52, 39.13], [-4.88, -8.33, 38.49], [-2.68, -10.17, 38.48], [-2.42, -8.39, 36.48], [-6.99, -10.27, 36.34], [-3.58, -11.15, 35.7], [-4.81, -8.57, 35.54], [-7.87, -11.21, 33.67], [-2.4, -8.64, 33.52], [-5.68, -9.52, 32.87], [-3.56, -11.41, 32.72], [-3.3, -9.58, 30.83], [-7.86, -11.47, 30.67], [-7.8, -7.87, 30.12], [-5.67, -9.74, 29.88], [-8.81, -12.44, 27.84], [-3.27, -9.82, 27.9], [-3.29, -6.17, 26.92], [-7.84, -7.92, 27.27]], "relaxed_positions_A": [[-5.02, -8.37, 6.71], [-3.34, -6.7, 7.03], [-6.69, -10.04, 9.02], [-6.7, -10.05, 11.0], [-5.02, -8.37, 11.37], [-6.7, -10.05, 13.29], [-5.02, -8.37, 13.66], [-5.02, -8.37, 15.66], [-5.02, -8.37, 17.65], [-6.7, -10.05, 18.02], [-5.02, -8.38, 20.06], [-3.35, -6.68, 20.75], [-6.7, -10.14, 22.7], [-6.7, -10.23, 24.76], [-5.1, -8.32, 24.84], [-5.02, -5.02, 6.71], [-3.34, -3.35, 7.03], [-6.69, -6.7, 9.02], [-6.7, -6.7, 11.0], [-5.02, -5.02, 11.37], [-6.7, -6.7, 13.29], [-5.02, -5.02, 13.66], [-5.02, -5.02, 15.66], [-5.02, -5.02, 17.65], [-6.7, -6.7, 18.02], [-5.04, -5.04, 19.98], [-3.35, -3.37, 20.13], [-6.7, -6.67, 22.19], [-6.71, -6.65, 24.17], [-5.14, -4.89, 24.61], [-5.02, -1.67, 6.71], [-3.34, -0.0, 7.03], [-6.69, -3.35, 9.02], [-6.7, -3.35, 11.0], [-5.02, -1.67, 11.37], [-6.7, -3.35, 13.29], [-5.02, -1.67, 13.66], [-5.02, -1.67, 15.66], [-5.02, -1.67, 17.65], [-6.7, -3.35, 18.02], [-5.02, -1.68, 19.94], [-6.7, -13.38, 20.21], [-6.73, -3.23, 22.46], [-6.72, -3.12, 24.53], [-4.7, -1.8, 24.3], [-8.37, -8.37, 6.71], [-6.69, -6.7, 7.03], [-3.34, -10.04, 9.02], [-3.35, -10.05, 11.0], [-8.37, -8.37, 11.37], [-3.35, -10.05, 13.29], [-8.37, -8.37, 13.66], [-8.37, -8.37, 15.66], [-8.37, -8.37, 17.65], [-3.35, -10.05, 18.02], [-8.38, -8.37, 20.06], [-6.7, -6.72, 20.22], [-3.35, -10.05, 22.25], [-3.36, -10.07, 24.23], [-8.39, -8.38, 24.63], [-1.67, -5.02, 6.71], [-6.69, -3.35, 7.03], [-3.34, -6.7, 9.02], [-3.35, -6.7, 11.0], [-1.67, -5.02, 11.37], [-3.35, -6.7, 13.29], [-1.67, -5.02, 13.66], [-1.67, -5.02, 15.66], [-1.67, -5.02, 17.65], [-3.35, -6.7, 18.02], [-1.66, -5.04, 19.97], [-6.71, -3.37, 20.47], [-3.38, -6.64, 22.74], [-3.4, -6.59, 24.81], [-1.54, -4.9, 24.7], [-1.67, -1.67, 6.71], [-6.69, -0.0, 7.03], [-3.34, -3.35, 9.02], [-3.35, -3.35, 11.0], [-1.67, -1.67, 11.37], [-3.35, -3.35, 13.29], [-1.67, -1.67, 13.66], [-1.67, -1.67, 15.66], [-1.67, -1.67, 17.65], [-3.35, -3.35, 18.02], [-1.68, -1.67, 19.94], [-6.69, 0.01, 20.43], [-3.32, -3.46, 22.08], [-3.31, -3.55, 24.04], [-2.0, -1.74, 24.37], [-5.02, -11.72, 6.71], [-3.34, -10.05, 7.03], [-6.69, -13.39, 9.02], [-3.35, -0.0, 11.0], [-5.02, -11.72, 11.37], [-6.7, -13.4, 13.29], [-5.02, -11.72, 13.66], [-5.02, -11.72, 15.66], [-5.02, -11.72, 17.65], [-6.7, -13.4, 18.02], [-5.01, -11.71, 20.0], [-3.35, -10.03, 20.27], [-6.71, -13.35, 22.17], [-6.73, -13.36, 24.15], [-4.9, -11.89, 24.53], [-8.37, -11.72, 6.71], [-6.69, -10.05, 7.03], [-10.04, -13.39, 9.02], [-0.0, -0.0, 11.0], [-8.37, -11.72, 11.37], [-10.05, -13.4, 13.29], [-8.37, -11.72, 13.66], [-8.37, -11.72, 15.66], [-8.37, -11.72, 17.65], [-10.05, -13.4, 18.02], [-8.38, -11.71, 19.99], [-6.7, -10.05, 20.71], [-6.66, -0.17, 22.41], [-6.67, -0.31, 24.46], [-8.55, -11.91, 24.74], [-3.7, -5.7, 39.44], [-4.91, -3.04, 39.21], [-1.56, -3.85, 38.56], [-6.04, -5.69, 38.55], [-5.79, -3.91, 36.55], [-3.66, -5.79, 36.41], [-6.95, -6.67, 35.77], [-1.48, -4.09, 35.62], [-4.54, -6.73, 33.74], [-5.77, -4.16, 33.59], [-2.35, -5.04, 32.94], [-6.93, -6.93, 32.79], [-6.63, -5.08, 30.92], [-4.51, -6.98, 30.73], [-4.43, -3.39, 30.11], [-2.33, -5.26, 29.94], [-5.42, -7.95, 27.97], [-6.62, -5.3, 28.05], [-6.65, -1.61, 26.35], [-4.49, -3.43, 27.13], [-0.35, -1.23, 39.44], [-4.91, -11.97, 39.21], [-8.25, -12.79, 38.56], [-2.7, -1.23, 38.55], [-5.79, -12.84, 36.55], [-7.01, -1.33, 36.41], [-3.6, -2.21, 35.77], [-8.17, -13.02, 35.62], [-1.19, -2.27, 33.74], [-5.77, -13.09, 33.59], [-5.7, -0.58, 32.94], [-3.58, -2.47, 32.79], [-3.29, -0.64, 30.9], [-1.16, -2.53, 30.71], [-4.45, -12.33, 30.16], [-5.65, -0.79, 29.9], [-2.07, -3.44, 27.67], [-3.27, -0.88, 27.96], [-6.61, -10.5, 26.95], [-4.51, -12.41, 27.27], [-7.05, -10.16, 39.44], [-8.26, -7.51, 39.21], [-4.9, -8.32, 38.56], [-2.7, -10.16, 38.55], [-2.44, -8.38, 36.55], [-7.01, -10.26, 36.41], [-3.6, -11.14, 35.77], [-4.83, -8.56, 35.62], [-7.89, -11.2, 33.74], [-2.42, -8.62, 33.59], [-5.7, -9.51, 32.94], [-3.58, -11.4, 32.79], [-3.3, -9.57, 30.92], [-7.87, -11.46, 30.72], [-7.8, -7.86, 30.18], [-5.68, -9.73, 29.94], [-8.79, -12.46, 27.88], [-3.25, -9.83, 28.02], [-3.29, -6.17, 27.0], [-7.8, -7.88, 27.3]], "largest_force_eV_per_A": 0.03}, "notes_on_the_results": {"warnings": ["The Fermi level has reached r²SCAN's own conduction band, whose carriers hold it back, so the barriers are less sure. The edges are read just behind the relaxed atoms."]}, "run_times": ["structure search with the learned potential PET-MAD and D3 (180 atoms): 248 s on 16 vCPUs (Intel Xeon).", "r²SCAN+rVV10 potentials and edges of a bulk crystal in our DFT code (5 atoms): 4 s on 16 vCPUs (AMD EPYC).", "HSE06 band edges of a bulk crystal in our DFT code (5 atoms): 7 s on 16 vCPUs (AMD EPYC).", "r²SCAN+rVV10 relaxation of a slab in our DFT code, 3 runs (60 to 180 atoms): 116 to 1,032 s each on 16 vCPUs (Intel Xeon).", "r²SCAN+rVV10 single point of a slab in our DFT code (180 atoms): 573 s on 60 vCPUs (Intel Xeon).", "r²SCAN+rVV10 single point of a slab in our DFT code, 2 runs (60 to 120 atoms): 75 to 363 s each on 16 vCPUs (AMD EPYC, Intel Xeon)."]}